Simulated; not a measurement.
{"formula": "KMnSe2", "space_group": "P-1", "property": "band gap", "method": {"name": "HSE06, without phonons or spin–orbit coupling", "program": "dft", "known_error": "In our tests on 44 magnetic insulators of 3d metals, HSE06 missed the measured gap, mostly an edge of absorption, by 0.7 eV on average, and was usually too wide."}, "notes": ["Whether the gap is direct is judged in the zone of the magnetic cell, which is twice as large as the crystal's primitive cell and folds its bands.", "HSE06 can hold up moments and open a false gap in a compound that is really a metal, as many with one d electron or a mixed valence are.", "The remaining notes are on the crystal's structure and ground state.", "r²SCAN+rVV10 can choose the wrong magnetic order, or give one to a crystal that really has none."], "structure": {"cell": {"a": 6.135, "b": 6.511, "c": 6.685, "alpha": 102.49, "beta": 105.44, "gamma": 109.48}, "sites": [["K", "2i", 0.2111, 0.3791, 0.1778], ["Mn", "2i", 0.2466, 0.9879, 0.5129], ["Se", "2i", 0.1649, 0.315, 0.6599], ["Se", "2i", 0.37, 0.9251, 0.2015]], "relaxed_in": "r²SCAN+rVV10", "starting_structure": "a guess, made by putting other elements into another crystal's structure, and relaxing or resizing it with learned potentials"}, "values": {"band_gap_eV": 0.94, "gap_type": "indirect", "least_direct_gap_eV": 1.1}, "ground_state": {"method": "r²SCAN+rVV10", "program": "dft", "energy_above_hull_meV_per_atom": 84, "band_gap_eV": 0.37, "magnetic_order": "antiferromagnetic"}, "notes_on_the_results": {"notes": ["The remaining notes are on the crystal's structure and ground state.", "The crystal's relaxation began in space group C2/c with 8 atoms in the primitive cell, and didn't keep that symmetry."]}, "run_times": {"this_property": ["HSE06 single point with band energies, 2 runs (16 atoms, 18 k-points, bands at 11 k-points, spin-polarised): 85 to 91 s each on 16 vCPUs (Intel Xeon).", "PBEsol+U single point, 2 runs (16 atoms, 9 k-points, spin-polarised): 13 to 14 s each on 4 vCPUs (Intel Xeon).", "PBEsol+U search for the lowest filling of the orbitals (16 atoms, 9 k-points, spin-polarised, light settings): 30 s on 4 vCPUs (Intel Xeon).", "Together these used 51 vCPU-minutes."]}}